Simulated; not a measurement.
{"reaction": "AlF3 + HI → AlF2I + HF", "what": "Protolysis in the gas: the I of HI takes the place of F on Al, and that leaves with its H.", "about": "One reaction of two uncharged molecules in the gas. The first is a precursor for atomic layer or chemical vapour deposition, a fragment of one or the product of its earlier exchanges, and the other a co-reactant, etchant, by-product or radical that it may meet. Such reactions run where doses overlap, and are only analogues of those on a surface. The reaction was listed by rule, so the same pair may react faster in another way, and its molecules may never have been made. Each is taken as a monomer, though some, such as BH3 and many of Al's, dimerise. Formulas show which atoms are joined, and no multiple bonds.", "method": {"program": "PySCF 2.15.1, in Gaussian basis sets with density fitting. Elements beyond Kr have scalar-relativistic core potentials, and lighter ones no relativity.", "search": "The learned potential OrbMol-v2 searched each molecule's shapes, conformers and spins. It sought the path from random guesses with the bonds half made, and by drawing the free molecules together, and followed each saddle down on both sides. Isomers of one complex are taken to interconvert freely.", "structures": "The lowest few forms of each molecule and the lowest path's saddles were relaxed in ωB97X-D3(BJ), in def2-TZVP with def2-SVP on C and H. So were that path's intermediates, and the reactants' complex and the deepest one where the potential binds them by over 34 kJ/mol, in one whole spin. That functional also gave the harmonic vibrations (by finite differences), the dipoles, the Mayer bond orders and the Hirshfeld charges, whose free atoms are spherical, spin-restricted Hartree–Fock ones.", "energies": "Single points on those structures in def2-TZVPD, with no counterpoise correction. ωB97M-V is the main method, and each molecule has the spin that is lowest in it. Open shells are unrestricted, and so is a singlet saddle, pair's complex or molecule with a partly filled d shell, where ωB97X-D3(BJ) finds that lower. Those states were tested for stability only in that functional, from which the others start. The d⁰ molecules of Cr, Ru and Os were tested too, unless a doubt says otherwise, but are taken as open shells only where all four functionals prefer that by 8 kJ/mol or more, since exact exchange favours it. Other singlet molecules are restricted and untested. r²SCAN has no exact exchange, and usually puts barriers too low. Spin–orbit coupling is left out, but for the levels of free O, OH and halogen atoms, which are from separate first-order PBE0 runs in our DFT code.", "CCSD(T)": "On restricted Hartree–Fock orbitals with a frozen core, in def2-TZVPP, plus MP2's change on going to def2-QZVPP. It isn't extrapolated to a complete basis. Transition metals' outer s and p shells, and the d shells of Ga to Br and In to I, are correlated in these valence bases with no counterpoise correction, which overbinds their saddles and complexes (by up to 26 kJ/mol, or 39%, in a few tests in MP2).", "thermal_terms": "Ideal gases at 1 bar, of rigid rotors with unscaled harmonic vibrations, each in one conformer. The entropy of modes under about 100 cm⁻¹ is damped by Grimme's formula. All the methods share these terms.", "rates": "Transition-state theory from the free reactants over each saddle, with Eckart's tunnelling. That is in series with their meeting, as hard spheres 5 Å across, and with the products' parting, by detailed balance with such a meeting (or for a single product, with its falling apart at kT/h). They're forward rates, in the limit of high pressure, with any complex in a steady state. An error of 10 kJ/mol changes one eightfold at 300 °C. The shared entropies' error can be tenfold too, and isn't in the spread."}, "known_errors": ["Against measurements on small molecules, ωB97M-V missed three of our five marks. Its reaction enthalpies are off by 7 kJ/mol on average (8%) in 27 cases with no transition metal, which passed, and by 20 (24%) in 14 with one, which missed. Its 16 rates of abstraction are off threefold on average, which passed. Its 12 other rates are off twentyfold, and their changes between like cases by 106%, which missed. The worst are its only two of transition metals: Ti(NMe2)4 with NH3 is ten million times too slow, for no known reason, and Fe(CO)4 with H2, which changes spin, 20,000 times too fast. Its 20 activation energies are off by 7 kJ/mol (42%), which missed. In that order CCSD(T), which lacks that Ti case, is off by 6%, 16%, elevenfold, eightfold and 21%. Four more cases have no calculated rate. Nearly all the rates are of silanes and germanes, and none is of Mo, W, Ru, Rh or Ir, nor of an exchange between centres, a silylation, an addition to an oxo or a transfer of O.", "In 47 random cases with a rate, most of them small, a separate search from other random starts gave one over ten times higher in 1 (2%), by 300,000 times, and over ten times lower in 2.", "DFT refines only the potential's lowest saddle for a stage, unless that fails. "], "molecules": {"AlF3": {"spin": "singlet", "reacting_bonds": ["Al–F 1.64 Å, order 1.15"], "charges_e": ["Al +0.86"], "dipole_D": 0.0, "symmetry_number": 6}, "HI": {"spin": "singlet", "reacting_bonds": ["H–I 1.61 Å, order 0.99"], "dipole_D": 0.51, "symmetry_number": 1}, "AlF2I": {"spin": "singlet", "reacting_bonds": ["Al–I 2.41 Å, order 1.28"], "charges_e": ["Al +0.67"], "dipole_D": 1.06, "symmetry_number": 2}, "HF": {"spin": "singlet", "reacting_bonds": ["H–F 0.93 Å, order 0.97"], "dipole_D": 1.9, "symmetry_number": 1}}, "reaction_enthalpy_at_298_K_kJ_mol": {"ωB97M-V": 37.6, "PW6B95-D3(BJ)": 35.0, "PBE0-D3(BJ)": 28.1, "r²SCAN-D4": 38.4, "CCSD(T)": 38.5, "range": "10.4 kJ/mol, 29% of their mean size", "signs": "agree"}, "of_which_zero_point_kJ_mol": 6.1, "reaction_entropy_at_298_K_J_mol_K": 8.3, "ωB97M-V_reaction_free_energy_at_1_bar_kJ_mol": {"100 °C": 34.5, "200 °C": 33.7, "300 °C": 32.8, "400 °C": 31.8}, "paths": [{"whole_spin": "singlet", "tries": 192, "path": "The lowest found. A lower one may exist.", "stages": [{"saddle_between": "the reactants' complex and the products' complex, by descents in DFT", "imaginary_mode_cm-1": "774i", "enthalpy_over_the_free_reactants_at_298_K_kJ_mol": {"ωB97M-V": -5.2, "PW6B95-D3(BJ)": -9.5, "PBE0-D3(BJ)": -19.5, "r²SCAN-D4": -24.3, "CCSD(T)": -0.2, "range": "24.1 kJ/mol, 205% of their mean size", "signs": "too near zero to tell"}, "of_which_zero_point_kJ_mol": 0.3, "entropy_at_298_K_J_mol_K": -133.3, "parting": ["Al–F 1.76 Å, order 0.75", "H–I 1.81 Å, order 0.61"], "forming": ["Al–I 2.64 Å, order 0.67", "H–F 1.30 Å, order 0.28"], "charge_on_the_first_reactants_atoms_e": -0.18, "structure_Å": "Al 0.00 0.00 0.00; F -1.09 0.91 0.82; F 0.97 -1.02 1.06; F 0.86 0.62 -1.25; I -1.02 -2.35 -0.64; H 0.30 -2.02 0.56"}], "lowest_complexes_found": [{"what": "the reactants' complex", "enthalpy_over_the_free_reactants_at_298_K_kJ_mol": {"ωB97M-V": -41.9, "PW6B95-D3(BJ)": -44.8, "PBE0-D3(BJ)": -45.6, "r²SCAN-D4": -46.1, "range": "4.2 kJ/mol, 9% of their mean size", "signs": "agree"}, "entropy_at_298_K_J_mol_K": -108.5, "parting": ["Al–F 1.65 Å, order 1.10", "H–I 1.61 Å, order 0.96"], "forming": ["Al–I 2.76 Å, order 0.43", "H–F 3.56 Å, order 0.00"], "charge_on_the_first_reactants_atoms_e": -0.34}]}], "rates": {"°C": [100, 200, 300, 400], "log10_rate_constant_cm3_per_molecule_and_s": {"ωB97M-V": [-14.1, -13.1, -12.7, -12.6], "PW6B95-D3(BJ)": [-13.8, -12.8, -12.4, -12.3], "PBE0-D3(BJ)": [-12.8, -12.0, -11.6, -11.5], "r²SCAN-D4": [-14.2, -13.0, -12.3, -11.8], "CCSD(T)": [-14.3, -13.4, -13.1, -12.9], "range": [1.5, 1.4, 1.5, 1.4]}, "ωB97M-V_log10_chance_per_collision": [-4.6, -3.7, -3.3, -3.2], "ωB97M-V_limited_at_300_°C_by": "a saddle", "ωB97M-V_tunnelling_factor_at_the_highest_saddle": [1.0, 1.0, 1.0, 1.0]}, "doubts": ["Some of these results are doubtful; see the notes after them."], "notes_on_the_results": {"doubts": ["Its highest saddle lies below the free reactants in electronic energy, where transition-state theory overstates the rate. No barrier was sought on the way into the complex before it."]}, "run_times": ["search over shapes, conformers and spins, with the learned potential OrbMol-v2, 4 runs (2 to 4 atoms): 7 to 14 s each on 4 vCPUs (AMD EPYC, Intel Xeon).", "ωB97X-D3(BJ) relaxations and vibrations, and single points in four functionals, in PySCF, 4 runs (2 to 4 atoms): 10 to 101 s each on 4 vCPUs (AMD EPYC).", "search for a reaction's path, with the learned potential OrbMol-v2, 2 runs (6 atoms): 88 to 142 s each on 16 vCPUs (AMD EPYC).", "ωB97X-D3(BJ) saddle search and vibrations, and single points in four functionals, in PySCF (6 atoms): 463 s on 8 vCPUs (AMD EPYC).", "ωB97X-D3(BJ) relaxation of a complex, its vibrations, and single points in four functionals, in PySCF (6 atoms): 168 s on 8 vCPUs (AMD EPYC).", "CCSD(T) in a triple-zeta basis, and MP2 in that and a quadruple-zeta one, in PySCF, 2 runs (4 to 6 atoms): 127 to 314 s each on 8 vCPUs (AMD EPYC, Intel Xeon).", "CCSD(T) in a triple-zeta basis, and MP2 in that and a quadruple-zeta one, in PySCF, 3 runs (2 to 4 atoms): 4 to 43 s each on 4 vCPUs (AMD EPYC)."]}